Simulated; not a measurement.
{"reaction": "GeCl(OCH3)3 + CH3OH → Ge(OCH3)4 + HCl", "what": "Protolysis in the gas: the CH3O of CH3OH takes the place of Cl on Ge, and that leaves with its H.", "about": "One reaction of two uncharged molecules in the gas. The first is a precursor for atomic layer or chemical vapour deposition, a fragment of one or the product of its earlier exchanges, and the other a co-reactant, etchant, by-product or radical that it may meet. Such reactions run where doses overlap, and are only analogues of those on a surface. The reaction was listed by rule, so the same pair may react faster in another way, and its molecules may never have been made. Each is taken as a monomer, though some, such as BH3 and many of Al's, dimerise. Formulas show which atoms are joined, and no multiple bonds.", "method": {"program": "PySCF 2.15.1, in Gaussian basis sets with density fitting. Elements beyond Kr have scalar-relativistic core potentials, and lighter ones no relativity.", "search": "The learned potential OrbMol-v2 searched each molecule's shapes, conformers and spins. It sought the path from random guesses with the bonds half made, and by drawing the free molecules together, and followed each saddle down on both sides. Isomers of one complex are taken to interconvert freely.", "structures": "The lowest few forms of each molecule and the lowest path's saddles were relaxed in ωB97X-D3(BJ), in def2-TZVP with def2-SVP on C and H. So were that path's intermediates, and the reactants' complex and the deepest one where the potential binds them by over 34 kJ/mol, in one whole spin. That functional also gave the harmonic vibrations (by finite differences), the dipoles, the Mayer bond orders and the Hirshfeld charges, whose free atoms are spherical, spin-restricted Hartree–Fock ones.", "energies": "Single points on those structures in def2-TZVPD, with no counterpoise correction. ωB97M-V is the main method, and each molecule has the spin that is lowest in it. Open shells are unrestricted, and so is a singlet saddle, pair's complex or molecule with a partly filled d shell, where ωB97X-D3(BJ) finds that lower. Those states were tested for stability only in that functional, from which the others start. The d⁰ molecules of Cr, Ru and Os were tested too, unless a doubt says otherwise, but are taken as open shells only where all four functionals prefer that by 8 kJ/mol or more, since exact exchange favours it. Other singlet molecules are restricted and untested. r²SCAN has no exact exchange, and usually puts barriers too low. Spin–orbit coupling is left out, but for the levels of free O, OH and halogen atoms, which are from separate first-order PBE0 runs in our DFT code.", "CCSD(T)": "On restricted Hartree–Fock orbitals with a frozen core, in def2-TZVPP, plus MP2's change on going to def2-QZVPP. It isn't extrapolated to a complete basis. Transition metals' outer s and p shells, and the d shells of Ga to Br and In to I, are correlated in these valence bases with no counterpoise correction, which overbinds their saddles and complexes (by up to 26 kJ/mol, or 39%, in a few tests in MP2).", "thermal_terms": "Ideal gases at 1 bar, of rigid rotors with unscaled harmonic vibrations, each in one conformer. The entropy of modes under about 100 cm⁻¹ is damped by Grimme's formula. All the methods share these terms.", "rates": "Transition-state theory from the free reactants over each saddle, with Eckart's tunnelling. That is in series with their meeting, as hard spheres 5 Å across, and with the products' parting, by detailed balance with such a meeting (or for a single product, with its falling apart at kT/h). They're forward rates, in the limit of high pressure, with any complex in a steady state. An error of 10 kJ/mol changes one eightfold at 300 °C. The shared entropies' error can be tenfold too, and isn't in the spread."}, "known_errors": ["Against measurements on small molecules, ωB97M-V missed three of our five marks. Its reaction enthalpies are off by 7 kJ/mol on average (8%) in 27 cases with no transition metal, which passed, and by 20 (24%) in 14 with one, which missed. Its 16 rates of abstraction are off threefold on average, which passed. Its 12 other rates are off twentyfold, and their changes between like cases by 106%, which missed. The worst are its only two of transition metals: Ti(NMe2)4 with NH3 is ten million times too slow, for no known reason, and Fe(CO)4 with H2, which changes spin, 20,000 times too fast. Its 20 activation energies are off by 7 kJ/mol (42%), which missed. In that order CCSD(T), which lacks that Ti case, is off by 6%, 16%, elevenfold, eightfold and 21%. Four more cases have no calculated rate. Nearly all the rates are of silanes and germanes, and none is of Mo, W, Ru, Rh or Ir, nor of an exchange between centres, a silylation, an addition to an oxo or a transfer of O.", "In 47 random cases with a rate, most of them small, a separate search from other random starts gave one over ten times higher in 1 (2%), by 300,000 times, and over ten times lower in 2.", "DFT refines only the potential's lowest saddle for a stage, unless that fails. "], "molecules": {"GeCl(OCH3)3": {"spin": "singlet", "reacting_bonds": ["Ge–Cl 2.15 Å, order 1.03"], "charges_e": ["Ge +0.59"], "dipole_D": 0.4, "symmetry_number": 3}, "CH3OH": {"spin": "singlet", "reacting_bonds": ["H–O 0.96 Å, order 0.98"], "dipole_D": 1.78, "symmetry_number": 1}, "Ge(OCH3)4": {"spin": "singlet", "reacting_bonds": ["Ge–O 1.75 Å, order 1.08"], "charges_e": ["Ge +0.64"], "dipole_D": 0.01, "symmetry_number": 2}, "HCl": {"spin": "singlet", "reacting_bonds": ["H–Cl 1.28 Å, order 0.99"], "dipole_D": 1.26, "symmetry_number": 1}}, "reaction_enthalpy_at_298_K_kJ_mol": {"ωB97M-V": 30.8, "PW6B95-D3(BJ)": 35.3, "PBE0-D3(BJ)": 37.4, "r²SCAN-D4": 32.5, "CCSD(T)": 25.7, "range": "11.7 kJ/mol, 36% of their mean size", "signs": "agree"}, "of_which_zero_point_kJ_mol": -10.4, "reaction_entropy_at_298_K_J_mol_K": -18.0, "ωB97M-V_reaction_free_energy_at_1_bar_kJ_mol": {"100 °C": 38.1, "200 °C": 40.6, "300 °C": 43.2, "400 °C": 45.8}, "paths": [{"whole_spin": "singlet", "tries": 200, "path": "The lowest found. A lower one may exist.", "stages": [{"saddle_between": "the reactants' complex and the products' complex, by descents on the potential, whose saddle is like this one", "imaginary_mode_cm-1": "120i", "enthalpy_over_the_free_reactants_at_298_K_kJ_mol": {"ωB97M-V": 47.4, "PW6B95-D3(BJ)": 51.1, "PBE0-D3(BJ)": 47.6, "r²SCAN-D4": 38.7, "range": "12.4 kJ/mol, 27% of their mean size", "signs": "agree"}, "of_which_zero_point_kJ_mol": 2.4, "entropy_at_298_K_J_mol_K": -176.6, "parting": ["Ge–Cl 2.88 Å, order 0.34", "H–O 1.07 Å, order 0.65"], "forming": ["Ge–O 1.88 Å, order 0.70", "H–Cl 1.71 Å, order 0.37"], "charge_on_the_first_reactants_atoms_e": -0.21, "structure_Å": "C 0.00 0.00 0.00; H 0.76 -0.77 -0.20; H -0.44 -0.21 0.99; H 0.47 1.00 0.01; O -0.98 0.03 -1.04; Ge -2.32 -1.04 -1.27; Cl -0.81 -3.10 0.06; O -3.22 -0.31 -2.59; C -3.80 0.97 -2.37; H -4.50 0.95 -1.52; H -4.37 1.24 -3.28; H -3.03 1.73 -2.19; O -3.53 -1.28 -0.03; C -3.28 -1.24 1.37; H -2.92 -0.24 1.68; H -4.23 -1.44 1.87; H -2.54 -2.00 1.66; C -3.15 -3.31 -2.80; H -3.70 -2.63 -3.46; H -2.77 -4.18 -3.35; H -3.80 -3.64 -1.97; O -2.01 -2.60 -2.28; H -1.47 -3.13 -1.52"}]}], "rates": {"°C": [100, 200, 300, 400], "log10_rate_constant_cm3_per_molecule_and_s": {"ωB97M-V": [-22.3, -20.7, -19.7, -18.9], "PW6B95-D3(BJ)": [-22.8, -21.1, -20.0, -19.2], "PBE0-D3(BJ)": [-22.3, -20.7, -19.7, -18.9], "r²SCAN-D4": [-21.1, -19.8, -18.9, -18.2], "range": [1.7, 1.3, 1.1, 1.0]}, "ωB97M-V_log10_chance_per_collision": [-12.9, -11.4, -10.4, -9.6], "ωB97M-V_limited_at_300_°C_by": "a saddle", "ωB97M-V_tunnelling_factor_at_the_highest_saddle": [1.0, 1.0, 1.0, 1.0]}, "run_times": ["search over shapes, conformers and spins, with the learned potential OrbMol-v2, 4 runs (2 to 21 atoms): 10 to 56 s each on 4 vCPUs (AMD EPYC, Intel Xeon).", "ωB97X-D3(BJ) relaxations and vibrations, and single points in four functionals, in PySCF, 2 runs (17 to 21 atoms): 2,130 to 2,417 s each on 8 vCPUs (Intel Xeon).", "ωB97X-D3(BJ) relaxations and vibrations, and single points in four functionals, in PySCF, 2 runs (2 to 6 atoms): 8 to 31 s each on 4 vCPUs (AMD EPYC).", "search for a reaction's path, with the learned potential OrbMol-v2, 2 runs (23 atoms): 802 to 921 s each on 16 vCPUs (AMD EPYC).", "ωB97X-D3(BJ) saddle search and vibrations, and single points in four functionals, in PySCF (23 atoms): 2,016 s on 16 vCPUs (AMD EPYC).", "CCSD(T) in a triple-zeta basis, and MP2 in that and a quadruple-zeta one, in PySCF, 2 runs (17 to 21 atoms): 5,236 to 6,381 s each on 32 vCPUs (AMD EPYC, Intel Xeon).", "CCSD(T) in a triple-zeta basis, and MP2 in that and a quadruple-zeta one, in PySCF, 2 runs (2 to 6 atoms): 4 to 21 s each on 4 vCPUs (AMD EPYC)."]}